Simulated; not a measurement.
{"formula": "CaCu2Sn", "space_group": "P6_3/mmc", "property": "Bader charges", "method": {"name": "r²SCAN, with Bader's analysis of the density", "program": "our DFT code", "known_error": "In our tests on over 100 crystals, our DFT code's and VASP's mean charges of an element differed by 0.01 e in the median, and by about 0.3 e at most, in perchlorates, where our DFT code's match a calculation with all the electrons."}, "notes": ["A Bader charge is not an oxidation state: in a salt it's usually smaller, and in an alloy it also counts how the atoms share the space.", "Our own script averages the atoms' charges, and gives any maximum of the density on a bond between two like atoms of a non-metal or metalloid to those atoms.", "Electrons between the atoms, as in an electride, count as an atom's unless the density has a maximum there.", "The values leave out spin–orbit coupling."], "values": {"mean_charges_e": {"Ca": 1.42, "Cu": -0.49, "Sn": -0.43}, "mean_basin_volumes_Å3": {"Ca": 15.0, "Cu": 19.5, "Sn": 28.5}}, "structure": {"cell": {"a": 4.389, "c": 9.884}, "sites": [["Ca", "2c", "1/3", "2/3", 0.25], ["Cu", "4f", "1/3", "2/3", 0.5528], ["Sn", "2a", 0, 0, 0]], "relaxed_in": "r²SCAN", "starting_structure": "a guess, made by putting other elements into a known structure and scaling its cell"}, "ground_state": {"method": "r²SCAN", "program": "our DFT code", "energy_above_hull_meV_per_atom": 112, "magnetic_order": "none"}, "run_times": {"this_property": ["Our DFT code, r²SCAN single point with Bader charges (8 atoms, 605 k-points): 18 s on 4 vCPUs (AMD EPYC)."]}}